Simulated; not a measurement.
{"formula": "BaZr3O4F6", "space_group": "Fm-3m", "property": "lattice thermal conductivity", "of": {"temperature_K": 300}, "method": {"name": "the phonons' Boltzmann equation with three-phonon, four-phonon and isotope scattering, and wave-like tunnelling between branches, on forces from r²SCAN", "program": "The DFT code, phono3py 4.13 and FourPhonon 1.3, with our own scripts for the force constants", "known_error": "In our test of r²SCAN near 300 K on 44 crystals that are bonded in three dimensions, it lay typically 13% above single crystals' measured values and 50% above polycrystals', and one in ten was off by a factor of 2."}, "notes": ["The crystal is taken as perfectly ordered, and any mixing of its elements on one kind of site, as in a solid solution, would usually lower the conductivity, and greatly if their masses differ widely.", "The conductivity is a mean over directions, for the perfect lattice as it is at 0 K, whether or not that survives to this temperature.", "The force constants were fitted to the forces in 28 randomly displaced supercells, with Born charges found by perturbation theory with r²SCAN.", "The strongest bonds set the cubic forces' share, which says little of a loosely held atom.", "The carriers' medians are weighted by the heat that each mode carries, and that of the free path needn't be the product of the other two. These medians follow whichever modes still carry the heat, so more scattering can raise them.", "Branches are counted from the lowest at each wavevector.", "The phonons' mesh has 125 wavevectors, and a listed mode's share of the heat is that of all its equivalent wavevectors together. The modes nearest Γ also stand for the longer waves that the mesh misses, so their shares, and those of the lowest frequencies, depend on the mesh.", "Tunnelling between branches is in the conductivity, and is left out of the shares of the heat and of the medians.", "Wavevectors q are in the reciprocal axes of the conventional cell.", "The remaining notes are on the crystal's structure and ground state.", "The gap in r²SCAN is typically 20 to 30% too narrow, by our tests."], "structure": {"cell": {"a": 11.033}, "sites": [["Ba", "8c", 0.25, 0.25, 0.25], ["Zr", "24e", 0.2791, 0, 0], ["O", "32f", 0.3864, 0.3864, 0.3864], ["F", "48h", 0, 0.1645, 0.1645]], "relaxed_in": "r²SCAN", "starting_structure": "a guess, made by putting other elements into another crystal's structure, and relaxing or resizing it with learned potentials"}, "values": {"conductivity_W_per_m_K": 4.0, "isotopically_pure_conductivity_W_per_m_K": 4.1, "conductivity_in_100_nm_grains_W_per_m_K": 3.0, "frequency_below_which_heat_is_carried_in_100_nm_grains_cm-1": {"50%": 69, "90%": 242}, "percent_of_heat_by_the_lowest_three_branches_in_100_nm_grains": 61, "lattice_thermal_diffusivity_mm2_per_s": 1.4, "isochoric_heat_capacity_MJ_per_m3_K": 2.79, "heat_carriers": {"median_free_path_nm": 27, "median_speed_km_per_s": 3.0, "median_lifetime_ps": 9.3, "percent_of_heat_capacity_that_carries_half_the_heat": 0.63}, "frequency_below_which_heat_is_carried_cm-1": {"50%": 67, "90%": 212}, "percent_of_heat_by_frequency_cm-1": {"0 to 50": 25, "50 to 100": 48, "100 to 150": 10, "150 to 200": 6, "200 to 250": 4, "250 to 300": 2, "over 300": 5}, "percent_of_heat_by_branch": {"1": 22, "2": 24, "3": 25, "4": 0, "5": 1, "6": 3, "7 to 84": 25}, "modes_that_carry_the_most_heat": [{"branch": 3, "at": "q = (1/5, 1/5, 1/5)", "equivalent_wavevectors": 8, "frequency_cm-1": 68, "speed_km_per_s": 5.7, "lifetime_ps": 12, "percent_of_heat": 15.4}, {"branch": 3, "at": "q = (2/5, 0, 0)", "equivalent_wavevectors": 6, "frequency_cm-1": 74, "speed_km_per_s": 5.2, "lifetime_ps": 12, "percent_of_heat": 9.6}, {"branch": 1, "at": "q = (1/5, 1/5, 1/5)", "equivalent_wavevectors": 8, "frequency_cm-1": 34, "speed_km_per_s": 3.0, "lifetime_ps": 22, "percent_of_heat": 8.2}, {"branch": 2, "at": "q = (1/5, 1/5, 1/5)", "equivalent_wavevectors": 8, "frequency_cm-1": 34, "speed_km_per_s": 3.0, "lifetime_ps": 22, "percent_of_heat": 8.2}, {"branch": 2, "at": "q = (3/5, 1/5, 1/5)", "equivalent_wavevectors": 24, "frequency_cm-1": 65, "speed_km_per_s": 2.6, "lifetime_ps": 9.3, "percent_of_heat": 5.5}, {"branch": 1, "at": "q = (2/5, 0, 0)", "equivalent_wavevectors": 6, "frequency_cm-1": 43, "speed_km_per_s": 3.3, "lifetime_ps": 14, "percent_of_heat": 4.2}, {"branch": 2, "at": "q = (2/5, 0, 0)", "equivalent_wavevectors": 6, "frequency_cm-1": 43, "speed_km_per_s": 3.3, "lifetime_ps": 14, "percent_of_heat": 4.2}, {"branch": 2, "at": "q = (2/5, 2/5, 0)", "equivalent_wavevectors": 12, "frequency_cm-1": 60, "speed_km_per_s": 3.0, "lifetime_ps": 9.0, "percent_of_heat": 3.8}], "heat_capacity_weighted_anharmonic_linewidth_percent_of_frequency": 1.7, "cubic_forces_at_classical_thermal_displacements_percent_of_harmonic": 13, "four_phonon_percent_of_heat_carrying_phonons_scattering": 5, "tunnelling_percent_of_conductivity": 12}, "ground_state": {"method": "r²SCAN", "program": "dft", "energy_above_hull_meV_per_atom": 0, "magnetic_order": "none"}, "notes_on_the_results": {"notes": ["The conductivity would be 5% higher without four-phonon scattering, and unchanged in the relaxation-time approximation.", "Our own correction for the longest sound waves, which phono3py's mesh samples poorly, gives 19% of the conductivity.", "The grains' walls are taken to scatter every phonon. The conductivity in grains includes 0.47 W/(m K) of tunnelling, which was calculated again with the walls' scattering added to the modes' widths.", "Tunnelling isn't calculated again for the mean values without four-phonon scattering and with one isotope of each element, but is held at 0.47 W/(m K).", "By the fitted force constants, the lowest optical mode at Γ is 87 cm⁻¹, with 89% of its kinetic energy on Ba; and the lowest mode of the waves that double the cell, at L, is 65 cm⁻¹, moving the atoms mostly across the wavevector, with 50% of its kinetic energy on Ba, 31% on Zr and 11% on F. A mode can be low because its atoms are heavy, so these shares needn't show which atom is held most loosely.", "A separate calculation of its harmonic spectrum, by frozen waves, found no imaginary mode at its own wavevectors."]}, "run_times": {"this_property": ["Drawing of randomly displaced supercells: 2 s on 4 vCPUs (AMD EPYC).", "r²SCAN single point, 32 runs: from 8 s (112 atoms, 2 k-points) to 36 s (140 atoms, 2×2×2 k-mesh) on 16 vCPUs, summing to 8.1 min.", "r²SCAN DFPT permittivity and Born charges with their ground state (28 atoms, 3×3×3 k-mesh, further k-points of its own for the field's response): 13 s on 16 vCPUs (AMD EPYC).", "phono3py and FourPhonon, phonon Boltzmann transport with three-phonon scattering and randomly sampled four-phonon processes, after a fit of force constants to given forces (28 atoms, 125 three-phonon q-points): 3.2 min on 16 vCPUs (AMD EPYC).", "Together these used 3.1 vCPU-hours."]}}